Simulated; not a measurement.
{"formula": "MgGaN", "space_group": "P4/nmm", "property": "orbital make-up of the electronic states", "method": {"name": "r²SCAN, with Löwdin's projections of the states", "program": "our DFT code", "known_error": "In our tests on 61 crystals, our DFT code and VASP agreed within 0.05 eV on a centre and 1 point on a share nine times in ten, but another choice of orbitals often changes a share by 10 to 60% of itself, and typically moves a centre by 0.1 eV, or by 0.3 for an early metal's d and 0.7 for a metal's p."}, "notes": ["Our DFT code projects the states on free atoms' orbitals, made orthogonal by Löwdin's method, and our own script averages over energy, so counts and shares are approximate.", "A shell's centre is the mean energy of the middle 80% of its filled states, over all its element's atoms, and its marks are the means around their 10% and 90% points. Its count includes its share of the bonds, so a formally empty shell has one too.", "What a shell has below the lowest energy that is counted, as in the 2s bands of N, O and F, is left out, so its count can be short.", "Energies are from the Fermi level, and states are counted down to −12 eV, or −17 for Ga 4s. A shell may have gaps between its marks, so its centre is a mean and needn't be a level. Weight in a distant band can pull a mark far out, and the centre too.", "Densities of states are of both spins, and are converged to about 5%, except beside narrow peaks and in dips. Those at the Fermi level are averaged over about 0.1 eV, so beside a steep edge they take in its tail.", "The rest of the states lies in shells that aren't named, such as most elements' outer s, or in no orbital, as between the atoms. Most metals' empty p shells aren't projected on, so their neighbours' counts and shares take in part of that weight."], "structure": {"origin_choice": 2, "cell": {"a": 3.176, "c": 7.443}, "sites": [["Mg", "2c", 0.25, 0.25, 0.1271], ["Ga", "2c", 0.25, 0.25, 0.5909], ["N", "2c", 0.25, 0.25, 0.8401]], "relaxed_in": "r²SCAN", "starting_structure": "a guess, made by putting other elements into another crystal's structure, and relaxing or resizing it with learned potentials"}, "values": {"filled_shells": {"Ga 4s": {"electrons_per_atom": 1.0, "centre_eV": -7.16, "lower_mark_eV": -14.1, "upper_mark_eV": -1.9}, "Ga 4p": {"electrons_per_atom": 1.7, "centre_eV": -4.5, "lower_mark_eV": -8.9, "upper_mark_eV": -1.2}, "N 2p": {"electrons_per_atom": 4.7, "centre_eV": -3.23, "lower_mark_eV": -5.6, "upper_mark_eV": -1.5}}, "states_at_the_fermi_level_per_eV_per_atom": 0.086, "mean_states_per_eV_per_atom_in_ranges_from_the_fermi_level": {"−1.5 to 0 eV": 0.17, "−0.3 to 0 eV": 0.089, "0 to 0.3 eV": 0.084, "0 to 1.5 eV": 0.096}, "shares_at_the_fermi_level_percent": {"Ga 4p": 53, "N 2p": 20, "Ga 4s": 19, "the rest": 8}, "states_at_the_fermi_level_per_eV_per_atom_of_its_element": {"Ga 4s": 0.049, "Ga 4p": 0.14, "N 2p": 0.051}}, "ground_state": {"method": "r²SCAN", "program": "our DFT code", "energy_above_hull_meV_per_atom": 70, "magnetic_order": "none"}, "notes_on_the_results": {"notes": ["Within 1.5 eV of the Fermi level the density of states, per eV and atom and averaged over about 0.1 eV, is highest (0.52) at −1.40 eV. Within 1.5 eV of the Fermi level it is lowest (0.083) at +0.05 eV."]}, "run_times": {"this_property": ["Our DFT code, r²SCAN single point with density of states (6 atoms, 605 k-points, 3,969-point k-mesh for the density of states): 15 s on 4 vCPUs (AMD EPYC)."]}}